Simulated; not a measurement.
{"series": "The cleavage of fcc Cu, with Se on Cu sites, 1 in 4 cells", "what_changes": "the plane", "about": "These values are gathered from the members' own records, and the series may have further members that aren't given here. A pair of members is compared in the methods that have both. The methods disagree on it if two put it in opposite orders, each by more than any stated margin, and it's otherwise too close to tell if one is within that margin. Signs are counted likewise. A percentage is null where the mean size is within the margin. Agreement between methods doesn't show that they're right.", "quantities": [{"quantity": "the change in the relaxed work of separation, in eV for each guest", "methods_and_checks": ["The work of separation is the energy to part the crystal at a cut, per unit area, and so is the sum of the two new faces' energies. The rigid one moves the two sides apart with no atom relaxed, and the traction is its slope with the opening. The relaxed work's change for each guest is the guest's energy on the new face less that in the crystal, which is the segregation energy in Rice and Wang's theory of embrittlement. A negative one weakens the crystal. The number of guests is fixed, as in a fast fracture, and every cell is neutral. r²SCAN relaxed a member in VASP 6.6.1 (a patched build), and any other functional is a single point on its structures, strained to its own lattice but for HSE06 and r²SCAN+rVV10. On the cases calculated so far, the main method missed its check against published measurements, most of them taken from abstracts or at second hand: against solutes' measured enthalpies of segregation to elements' surfaces, the sign was right in 63 of 69. The size was off by 85% (0.33 eV) at the median of 30, and typically 1.7 times the measured one, and the order was right in 87% of the pairs whose measurements differ by over 30%."], "members": [{"member": "(1 1 1)", "r2SCAN": -1.94, "PBEsol": -1.68, "RPBE": -1.52, "r2SCAN+rVV10": -1.95}, {"member": "(1 0 0)", "r2SCAN": -1.86, "PBEsol": -1.65, "RPBE": -1.47, "r2SCAN+rVV10": -1.91}], "agreement": {"margin": 0.03, "all methods": {"on_each_member's_sign": {"agree": 2, "disagree": 0}, "on_each_pair's_order": {"agree": 0, "disagree": 0, "too_close_to_tell": 1}}, "PBEsol against r2SCAN": {"on_each_member's_sign": {"agree": 2, "disagree": 0}, "on_each_pair's_order": {"agree": 0, "disagree": 0, "too_close_to_tell": 1}, "mean_difference": 0.235, "mean_absolute_difference_as_percent_of_the_mean_size": 12.4, "mean_absolute_difference_in_changes_between_members_as_percent_of_their_mean_size": 62.5}, "RPBE against r2SCAN": {"on_each_member's_sign": {"agree": 2, "disagree": 0}, "on_each_pair's_order": {"agree": 1, "disagree": 0}, "mean_difference": 0.405, "mean_absolute_difference_as_percent_of_the_mean_size": 21.3, "mean_absolute_difference_in_changes_between_members_as_percent_of_their_mean_size": 37.5}, "r2SCAN+rVV10 against r2SCAN": {"on_each_member's_sign": {"agree": 2, "disagree": 0}, "on_each_pair's_order": {"agree": 1, "disagree": 0}, "mean_difference": -0.03, "mean_absolute_difference_as_percent_of_the_mean_size": 1.6, "mean_absolute_difference_in_changes_between_members_as_percent_of_their_mean_size": 50.0}}}, {"quantity": "the change in the peak of the rigid traction, in per cent", "methods_and_checks": ["The work of separation is the energy to part the crystal at a cut, per unit area, and so is the sum of the two new faces' energies. The rigid one moves the two sides apart with no atom relaxed, and the traction is its slope with the opening. The relaxed work's change for each guest is the guest's energy on the new face less that in the crystal, which is the segregation energy in Rice and Wang's theory of embrittlement. A negative one weakens the crystal. The number of guests is fixed, as in a fast fracture, and every cell is neutral. r²SCAN relaxed a member in VASP 6.6.1 (a patched build), and any other functional is a single point on its structures, strained to its own lattice but for HSE06 and r²SCAN+rVV10. On the cases calculated so far, the main method missed its check against published measurements, most of them taken from abstracts or at second hand: against solutes' measured enthalpies of segregation to elements' surfaces, the sign was right in 63 of 69. The size was off by 85% (0.33 eV) at the median of 30, and typically 1.7 times the measured one, and the order was right in 87% of the pairs whose measurements differ by over 30%."], "members": [{"member": "(1 1 1)", "r2SCAN": -36.3, "PBEsol": -30.2, "RPBE": -33.8, "r2SCAN+rVV10": -33.7}, {"member": "(1 0 0)", "r2SCAN": -30.0, "PBEsol": -25.4, "RPBE": -28.3, "r2SCAN+rVV10": -28.2}], "agreement": {"margin": 1.0, "all methods": {"on_each_member's_sign": {"agree": 2, "disagree": 0}, "on_each_pair's_order": {"agree": 1, "disagree": 0}}, "PBEsol against r2SCAN": {"on_each_member's_sign": {"agree": 2, "disagree": 0}, "on_each_pair's_order": {"agree": 1, "disagree": 0}, "mean_difference": 5.35, "mean_absolute_difference_as_percent_of_the_mean_size": 16.1, "mean_absolute_difference_in_changes_between_members_as_percent_of_their_mean_size": 23.8}, "RPBE against r2SCAN": {"on_each_member's_sign": {"agree": 2, "disagree": 0}, "on_each_pair's_order": {"agree": 1, "disagree": 0}, "mean_difference": 2.1, "mean_absolute_difference_as_percent_of_the_mean_size": 6.3, "mean_absolute_difference_in_changes_between_members_as_percent_of_their_mean_size": 12.7}, "r2SCAN+rVV10 against r2SCAN": {"on_each_member's_sign": {"agree": 2, "disagree": 0}, "on_each_pair's_order": {"agree": 1, "disagree": 0}, "mean_difference": 2.2, "mean_absolute_difference_as_percent_of_the_mean_size": 6.6, "mean_absolute_difference_in_changes_between_members_as_percent_of_their_mean_size": 12.7}}}]}